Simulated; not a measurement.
{"material": "P-6m2 WN(10-12) on Pm-3m KMgH₃(100)", "family": "metals on semiconductors and insulators", "design": {"substrate": "KMgH3", "film": "WN", "fit": 1}, "method": "One abrupt interface between two stoichiometric slabs in vacuum, at 0 K, with the film strained to the substrate. Indices are on the axes of each space group's standard setting. Each crystal was relaxed beforehand in r²SCAN+rVV10 in VASP. The learned potential PET-MAD ranked its faces and endings, and with D3 chose the arrangement, and but for magnetic metals and some other magnets set the film's thinning and inner displacements and each slab's far face, which DFT holds as they are. r²SCAN+rVV10 in our DFT code (PAW, 480 eV, dipole correction) relaxed up to 6 Å on each side of the interface, and the same atoms of each slab alone, for up to three pairs of endings. The values are those of the pair with the highest work of separation less the cost of its two cuts, which is the potential's less what the bare slabs gain in DFT. A further search with PET-MAD and D3 then tried KMgH₃(100) with further neutral cuts. Its best pair of endings was relaxed in the same way, with its next if that was within 0.5 J/m², unless the potential put them over 1.5 J/m² behind the first search's best. They're ranked against single points of the first search's leading pair on that build, whose relaxed bare film they use where they share it. In that ranking the cuts' costs are from the bare slabs' DFT energies. Any lead of under 0.4 J/m² then counts as a tie, as does one against a further pair that rests on the cost of a slab whose two faces are unlike. Band edges are those of the unstrained bulk crystals in HSE06, plus any spin–orbit shift, lined up by the atoms' potentials in each slab's middle, and followed to the interface along any field there.", "check_against_measurements": {"summary": "The barriers were compared with published measurements on 249 pairs, whatever face was measured and with a pair's two barriers related by its measured gap, and were 0.45 eV off for electrons and 0.53 for holes (root mean square), with the largest misses on wide gaps. Their differences between two substrates under one metal beat predicting none, though for electrons only narrowly without the gaps of over 5 eV, but those between two metals on one substrate didn't: they were 0.44 eV off against 0.38, though 70% of those measured at 0.2 eV or more had the right sign. The works were compared with those of 62 pairs, mostly from liquid drops on ceramics or glass and then raised by 28% (the median by which the solid metals' calculated surface energies exceed their liquids' measured surface tensions), and were 0.76 J/m² too high on average, most of all on nitrides, SiC and diamond, and their differences were worse than predicting none (1.04 against 0.54 J/m²). The dipole is unchecked. Where two metals' barriers were calculated to differ by 0.65 eV or more, the measured difference was typically a third of that, so a ranking of metals is the calculation's, and may not hold in real contacts. The 25 electron barriers that were calculated at 0.6 eV or less, with 1.5 eV or more for holes, were 0.5 eV too low on average. About a fifth of the library was added after this comparison: most of its magnets, ordered alloys and semimetals, every crystal of over 24 atoms, and those with Pr, Nd or a noble gas. Eleven electron barriers with those metals, seven of them Cr's, were then 0.77 eV off, or 0.43 without Cr on BN, which was 2.2 eV too low. Three more were stopped unfinished.", "properties": {"electron barrier": {"bar": "missed, with an error in a change of substrate of 0.63 eV, against a bar of 0.40 and 1.31 for predicting no change", "least_change_taken_as_resolved": "0.65 eV"}, "hole barrier": {"bar": "missed, with an error in a change of substrate of 0.80 eV, against a bar of 0.40 and 1.71 for predicting no change", "least_change_taken_as_resolved": "0.8 eV"}}, "failed": {"a barrier's change between two metals on one substrate": "an error of 0.44 eV, against a bar of 0.40 and 0.38 for predicting no change", "work of separation": "an error in a change of 1.04 J/m², against a bar of 0.45 and 0.54 for predicting no change"}}, "known_limit": "Against measurements of liquid metals on crystals with a gap, this method's works of separation did worse than predicting no change. They are those of ideal, clean faces, and can be many times the measured ones, above all on diamond, SiC and nitrides.", "warnings": ["Nothing tests how far the two crystals would react in time, or whether this interface could be grown. Other faces, endings or oxygen contents can give very different values."], "caution": "Some of these results are doubtful; see the notes after them.", "substrate": {"formula": "KMgH3", "space_group": "Pm-3m", "lattice_lengths_A": [3.974, 3.974, 3.974], "face": "(100)", "cells_in_the_ending": 2, "outer_planes_before_relaxing": "Mg₂H₄, K₂H₂ at 2.0 Å", "on_the_relaxed_bare_face": "each element's outermost atom lies at a depth of 0.0 Å for H, 0.1 Å for Mg and 2.0 Å for K", "hse06_gap_eV": 3.62, "r2scan_rvv10_gap_without_spin_orbit_coupling_eV": 3.22, "spin_orbit_coupling_included": false, "bare_ionisation_energy_eV": 5.24, "bare_electron_affinity_eV": 1.62}, "film": {"formula": "WN", "space_group": "P-6m2", "lattice_lengths_A": [2.845, 2.845, 2.888], "face": "(10-12)", "cells_in_the_ending": 1, "outer_planes_before_relaxing": "W, N at 0.8 Å, W at 1.2 Å, N at 2.1 Å", "on_the_relaxed_bare_face": "each element's outermost atom lies at a depth of 0.0 Å for W and 0.7 Å for N", "note": "The lattice lengths are the unstrained crystal's, and the bare levels the strained film's.", "bare_work_function_eV": null}, "fit": "2 cells of WN(10-12) on 2 of KMgH₃(100), with [10-1-1] along [011], in 31.6 Å² and 90 atoms; the film is strained by −1.2% and −1.6% in the plane and +1.6% along its normal", "values": {"electron_barrier_eV": 1.28, "hole_barrier_eV": 2.34, "work_of_separation_J_per_m2": null, "shortest_distance_across_A": 1.8, "interface_dipole_eV": null}, "standard_errors": {}, "definitions": {"electron_barrier_eV": "The substrate's conduction edge less the Fermi level.", "hole_barrier_eV": "The Fermi level less the substrate's valence edge.", "work_of_separation_J_per_m2": "The energy to part the interface into two relaxed slabs, with the film still strained.", "shortest_distance_across_A": "The shortest distance between an atom of the substrate and one of the film.", "interface_dipole_eV": "How far joining raises the film's levels against the substrate's, from where a common vacuum level puts them."}, "search": ["KMgH₃ ends, before relaxing and in 2 cells of its face, in Mg₂H₄, K₂H₂ at 2.0 Å", "WN ends, before relaxing and in one cell of its face, in W, N at 0.8 Å, W at 1.2 Å, N at 2.1 Å"], "other_endings": null, "bonding": "shortest distance across 1.80 Å (W–H, the film's atom first); contacts within 1.17 times their covalent radii and 0.7 Å of both atoms' shortest: W–H 6.3 per nm² at 1.80 Å, W–Mg 3.2 per nm² at 3.14 Å", "structure": {"cell_A": [[3.974, 3.974, 0.0], [-3.974, 3.974, 0.0], [0.0, 0.0, 44.8]], "symbols": "K H K H Mg H H Mg H H K H K H Mg H H Mg H H K H K H Mg H H Mg H H K H K H Mg H H Mg H H K H K H Mg H H Mg H H N W N W N W N W N W N W N W N W N W N W N W N W N W N W N W N W N W N W N W N W", "substrate_atoms": 50, "positions_from_the_learned_potential_A": [[-0.0, 7.94, 6.65], [-1.99, 5.95, 6.61], [0.0, 3.97, 6.65], [1.98, 5.95, 6.61], [-1.99, 5.96, 8.58], [-0.0, 5.96, 8.6], [1.98, 3.97, 8.6], [1.98, 5.96, 8.58], [-0.0, 1.99, 8.6], [-1.99, 3.97, 8.6], [3.97, 3.97, 10.57], [-1.99, 5.96, 10.57], [-0.0, 3.97, 10.57], [1.98, 5.96, 10.57], [1.99, 1.99, 12.54], [0.0, 5.96, 12.54], [1.99, 3.97, 12.54], [-1.99, 1.99, 12.54], [0.0, 1.99, 12.54], [-1.99, 3.97, 12.54], [0.0, 0.0, 14.53], [1.99, 1.99, 14.53], [0.0, 3.97, 14.53], [-1.99, 1.99, 14.53], [1.99, 1.99, 16.52], [0.0, 5.96, 16.52], [1.99, 3.97, 16.52], [-1.99, 1.99, 16.52], [0.0, 1.99, 16.52], [-1.99, 3.97, 16.52], [0.0, 0.0, 18.51], [1.99, 1.99, 18.51], [0.0, 3.97, 18.51], [-1.99, 1.99, 18.51], [-1.98, 5.96, 20.47], [0.0, 5.96, 20.45], [1.99, 3.97, 20.45], [1.98, 5.96, 20.47], [0.0, 1.99, 20.51], [-1.98, 3.98, 20.51], [3.95, 3.95, 22.39], [2.07, 2.07, 22.48], [0.03, 4.0, 22.4], [1.9, 5.88, 22.45], [-2.19, 5.75, 24.45], [0.1, 6.1, 24.57], [2.14, 4.07, 24.57], [-1.78, 2.18, 24.39], [-0.01, 1.97, 24.02], [-2.01, 3.96, 24.02], [-0.69, 5.3, 38.19], [1.48, 1.51, 37.46], [0.03, 0.05, 37.02], [2.03, 4.04, 36.39], [-1.47, 4.51, 35.82], [0.5, 0.53, 35.03], [3.01, 3.03, 34.69], [1.02, 3.03, 33.81], [-2.47, 3.51, 33.39], [3.48, 3.51, 32.55], [1.99, 2.01, 32.13], [0.01, 2.02, 31.3], [0.51, 6.49, 30.87], [2.5, 2.51, 30.06], [0.99, 1.01, 29.64], [-0.96, 1.05, 28.74], [-0.45, 5.52, 28.46], [1.56, 1.58, 27.55], [0.1, 0.12, 27.14], [1.99, 3.98, 26.35], [1.3, 3.32, 38.19], [-0.51, 3.5, 37.46], [-1.96, 2.04, 37.02], [0.04, 6.03, 36.39], [0.51, 2.52, 35.82], [-1.48, 2.51, 35.03], [1.02, 5.02, 34.69], [-0.96, 5.02, 33.81], [-0.48, 1.53, 33.39], [1.5, 5.49, 32.55], [0.0, 4.0, 32.13], [-1.97, 4.01, 31.3], [2.5, 4.51, 30.87], [0.5, 4.49, 30.05], [-0.99, 3.0, 29.65], [-2.94, 3.03, 28.74], [1.53, 3.54, 28.46], [-0.41, 3.59, 27.52], [-1.86, 2.13, 27.11], [0.01, 5.96, 26.35]], "relaxed_positions_A": [[-0.0, 7.94, 6.65], [-1.99, 5.95, 6.61], [0.0, 3.97, 6.65], [1.98, 5.95, 6.61], [-1.99, 5.96, 8.58], [-0.0, 5.96, 8.6], [1.98, 3.97, 8.6], [1.98, 5.96, 8.58], [-0.0, 1.99, 8.6], [-1.99, 3.97, 8.6], [3.97, 3.97, 10.57], [-1.99, 5.96, 10.57], [-0.0, 3.97, 10.57], [1.98, 5.96, 10.57], [1.99, 1.99, 12.54], [0.0, 5.96, 12.54], [1.99, 3.97, 12.54], [-1.99, 1.99, 12.54], [0.0, 1.99, 12.54], [-1.99, 3.97, 12.54], [0.0, 0.0, 14.53], [1.99, 1.99, 14.53], [0.0, 3.97, 14.53], [-1.99, 1.99, 14.53], [1.99, 1.99, 16.52], [0.0, 5.96, 16.52], [1.99, 3.97, 16.52], [-1.99, 1.99, 16.52], [0.0, 1.99, 16.52], [-1.99, 3.97, 16.52], [0.0, 0.0, 18.51], [1.99, 1.99, 18.51], [0.0, 3.97, 18.51], [-1.99, 1.99, 18.51], [-1.98, 5.96, 20.49], [-0.0, 5.96, 20.45], [1.98, 3.97, 20.45], [1.98, 5.96, 20.47], [-0.0, 1.99, 20.51], [-1.99, 3.97, 20.51], [3.94, 3.94, 22.42], [2.08, 2.08, 22.5], [0.04, 4.01, 22.46], [1.89, 5.86, 22.44], [-2.19, 5.75, 24.48], [0.06, 6.08, 24.58], [2.11, 4.04, 24.59], [-1.81, 2.16, 24.35], [-0.02, 1.95, 24.05], [-2.03, 3.96, 24.05], [-0.65, 5.33, 38.25], [1.52, 1.54, 37.51], [0.07, 0.08, 37.07], [2.07, 4.07, 36.44], [-1.43, 4.54, 35.87], [0.54, 0.56, 35.08], [3.04, 3.06, 34.74], [1.06, 3.06, 33.87], [-2.43, 3.54, 33.44], [3.52, 3.54, 32.61], [2.03, 2.04, 32.18], [0.05, 2.05, 31.33], [0.53, 6.51, 30.89], [2.52, 2.53, 30.1], [1.01, 1.02, 29.64], [-0.94, 1.06, 28.77], [-0.46, 5.51, 28.46], [1.54, 1.55, 27.6], [0.11, 0.12, 27.15], [1.98, 4.02, 26.38], [1.34, 3.34, 38.25], [-0.47, 3.53, 37.51], [-1.92, 2.07, 37.07], [0.08, 6.06, 36.44], [0.55, 2.55, 35.87], [-1.44, 2.54, 35.08], [1.06, 5.04, 34.74], [-0.92, 5.05, 33.87], [-0.44, 1.56, 33.44], [1.54, 5.52, 32.61], [0.04, 4.03, 32.18], [-1.94, 4.04, 31.33], [2.52, 4.52, 30.89], [0.52, 4.5, 30.09], [-0.97, 3.02, 29.66], [-2.93, 3.04, 28.77], [1.52, 3.52, 28.46], [-0.41, 3.58, 27.52], [-1.84, 2.14, 27.15], [0.04, 5.95, 26.38]], "largest_force_eV_per_A": 0.065}, "notes_on_the_results": {"warnings": ["The comparison with measurements was made on an earlier build than this pair's runs, and wasn't repeated on theirs."], "why_null": "Values of work_of_separation_J_per_m2, other_endings, bare_work_function_eV and interface_dipole_eV that aren't known to be sound are left out."}, "run_times": ["structure search with the learned potential PET-MAD and D3 (90 atoms): 206 s on 16 vCPUs (AMD EPYC).", "r²SCAN+rVV10 potentials and edges of a bulk crystal in our DFT code (5 atoms): 7 s on 16 vCPUs (AMD EPYC).", "HSE06 band edges of a bulk crystal in our DFT code (5 atoms): 4 s on 16 vCPUs (Intel Xeon).", "r²SCAN+rVV10 relaxation of a slab in our DFT code, 3 runs (40 to 90 atoms): 52 to 273 s each on 16 vCPUs (AMD EPYC, Intel Xeon).", "r²SCAN+rVV10 single point of a slab in our DFT code, 3 runs (40 to 90 atoms): 39 to 116 s each on 16 vCPUs (AMD EPYC, Intel Xeon).", "structure search with the learned potential PET-MAD and D3 (90 atoms): 185 s on 16 vCPUs (Intel Xeon).", "r²SCAN+rVV10 single point of a slab in our DFT code, 2 runs (90 atoms): 89 to 221 s each on 16 vCPUs (AMD EPYC, Intel Xeon).", "r²SCAN+rVV10 single point of a slab in our DFT code, 3 runs (40 to 50 atoms): 26 to 107 s each on 8 vCPUs (AMD EPYC, Intel Xeon).", "potentials and band edges of a bulk crystal in our DFT code, in r²SCAN+rVV10 (5 atoms): 6 s on 16 vCPUs (AMD EPYC).", "r²SCAN+rVV10 relaxation of a slab in our DFT code (90 atoms): 312 s on 16 vCPUs (Intel Xeon).", "r²SCAN+rVV10 relaxation of a slab in our DFT code (50 atoms): 30 s on 8 vCPUs (AMD EPYC).", "energies of bare slabs, with their faces cut and relaxed, in the learned potential PET-MAD with D3 (50 atoms): 25 s on 4 vCPUs (Intel Xeon).", "HSE06 band edges of KMgH₃, at listed points and over the zone, in our DFT code (5 atoms): 9 s on 16 vCPUs (Intel Xeon)."]}